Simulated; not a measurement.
{"series": "The size of Nb on a site of Ge in crystals with a gap, at the charge 0", "what_changes": "the host", "about": "These values are gathered from the members' own records, and the series may have further members that aren't given here. A pair of members is compared in the methods that have both. The methods disagree on it if two put it in opposite orders, each by more than any stated margin, and it's otherwise too close to tell if one is within that margin. Signs are counted likewise. A percentage is null where the mean size is within the margin. Agreement between methods doesn't show that they're right.", "quantities": [{"quantity": "the relaxation volume, in Å³", "methods_and_checks": ["Plane-wave PAW DFT, from supercells' stresses, with each method on its own lattice. Against measurements, and as a share of their mean size, HSE06 missed the volumes of 12 dopants in Si, Ge, GaAs and diamond by 20% on average, the pressure shifts of 16 levels in Si, Ge, GaAs and InP by 19%, and the traceless dipoles of 6 defects in Si and diamond by 26%, with every clear sign right. Most of those levels' shifts are largely the band's own. No other host was checked, and so no oxide or nitride."], "members": [{"member": "germanium", "note": "This volume may depend on the supercell."}, {"member": "rutile GeO2", "HSE06": 7.9, "DD-r²SCAN": 8.2, "r²SCAN": 8.3}]}]}